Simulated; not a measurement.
{"subject": "a clean grain boundary", "material": "Al3Sc (L12)", "boundary": "Σ17 (223)[1-10] symmetric tilt boundary", "method": "Plane-wave PAW DFT in our DFT code, at 0 K, without vibrations or spin–orbit coupling. The cell is a periodic bicrystal of 96 atoms, with two equivalent boundaries about 12 Å apart. r²SCAN relaxed its atoms (to 0.01 eV/Å, from a shaken start in place of the program's test for saddles) and its third vector, with the other two held at r²SCAN's bulk lattice. The boundary's energy is the bicrystal's excess over the perfect crystal, on the same k-points in the plane. The work of separation is the energy to part one boundary into two faces in the same repeat, so it has no plastic work and no larger reconstruction. The faces are as the cut leaves them, and may keep part of the boundary. r²SCAN relaxed the faces on a coarser mesh, and their energy is on the bicrystal's. The values in PBEsol and RPBE are single points on r²SCAN's structures, scaled evenly to each method's own bulk volume. The bicrystal's mesh has 48 k-points, a Gaussian smearing of 0.15 eV is extrapolated to none, and the smooth cutoff's middle is 450 eV in r²SCAN, 450 eV in PBEsol and 450 eV in RPBE. The search for lower electronic states was on for these energies.", "search": "Potentials only proposed the structures. 909 trials, many with annealing, varied the grains' slide and the boundary's number of atoms, in repeats of up to 2 coincidence cells, at the crystal's own composition. Most ran on the learned potential NEP89, and the learned potential PET-MAD ranked the best. The first two searches, which were independent, ended on the same energy. r²SCAN relaxed 5 candidates, and this is the lowest that ended soundly, or the simplest within 0.003 J/m² plus 0.7% of it. The cut is the weakest that the potential found among 83 flat and wavy ones.", "lab_check": "Our energies of conducting compounds' boundaries have no lab check, as we found no usable measurement.", "our_tests": "These are of samples from all our crystals. Of 62 boundaries searched again, about three times as long and from other seeds, 4 fell by 3 to 5% in energy and no other by over 1%. In 30, grains 1.7 times as thick changed the energy by 1.3% on average (at most 6.5%), and the excess volume by 0.03 Å (10% of its mean). Relaxing 13 again, with no symmetry and the program's own tolerances and test for saddles, left 12 within 0.5%, while one grain of the other transformed. On six, VASP's r²SCAN was within 3% of our DFT code's in the work of separation, and in the energy within 4%, or 0.003 J/m² for a twin of 0.02.", "doubts": ["Its work of separation is an upper bound, as a larger repeat or a further search may find a weaker cut."], "geometry": {"relation": "The upper grain is the lower one turned by 180° about the boundary's normal.", "disorientation_deg": 61.9, "lower_grain's_directions": {"x": "[1-10]", "y": "[33-4]"}, "r²SCAN_lattice_constants_A": [4.087, 4.087, 4.087], "in_series": ["symmetric tilt about [1-10], at 86.6° (the tilt angle, which is 0° on (001))"]}, "boundary_energy_J_m2": {"r²SCAN": 0.82, "PBEsol": 0.799, "RPBE": 0.687}, "work_of_separation_J_m2": {"r²SCAN": 2.13, "PBEsol": 2.27, "RPBE": 1.76}, "agreement": "The methods agree on the sign of the boundary's energy, and span 16% of r²SCAN's value. The methods agree on the sign of the work of separation, and span 24% of r²SCAN's value.", "r²SCAN_form": {"about": "A bond joins unlike atoms within 3.61 Å, so any between like atoms go uncounted. An atom is disturbed if its nearest shells, of twelve or more atoms, lie, as a root mean square, over a tenth of the shortest bond from their places in either grain. A hole's radius is the distance from its middle to the nearest nucleus. Counts are for one boundary.", "excess_volume_A3_per_A2": 0.25, "repeat_in_coincidence_cells": 1, "repeat's_area_A2": 68.9, "the_boundary's_plane_is": "no mirror or glide plane", "disturbed_atoms_per_nm2": 29.0, "net_bonds_missing_per_nm2": 5.8, "bonds_cut_in_separation_per_nm2": 17.4, "shortest_distances_A": {"bicrystal": {"Al–Al": 2.66, "Al–Sc": 2.74, "Sc–Sc": 3.67}, "bulk": {"Al–Al": 2.89, "Al–Sc": 2.89, "Sc–Sc": 4.09}}, "roomiest_hole's_radius_A": {"bicrystal": 2.3, "bulk": 2.04}}, "r²SCAN_sites": {"about": "The 12 most disturbed of the boundary's unlike sites, and then the bulk's.", "columns": ["element", "height_over_the_boundary_A", "in_each_repeat", "bonds", "shortest_bond_A", "mean_bond_A", "voronoi_volume_A3", "bader_charge_e"], "rows": [["Al", 0.57, 1, 4, 2.75, 2.84, 16.6, -0.65], ["Sc", 0.49, 1, 10, 2.74, 2.83, 17.6, 1.23], ["Al", -0.62, 2, 3, 2.79, 2.83, 17.0, -0.53], ["Sc", 1.47, 1, 11, 2.79, 2.84, 17.1, 1.23], ["Al", 1.76, 2, 4, 2.84, 2.93, 17.3, -0.43], ["Al", -1.41, 2, 4, 2.74, 2.87, 17.3, -0.6], ["Al", 1.39, 1, 3, 2.83, 2.87, 16.8, -0.34], ["Sc", -1.85, 1, 12, 2.75, 2.93, 17.8, 1.32], ["Al", -1.84, 1, 4, 2.83, 2.91, 17.8, -0.45], ["Sc", 2.18, 1, 11, 2.82, 2.93, 19.0, 1.31], ["Al", -2.38, 2, 3, 2.91, 2.92, 18.2, -0.31], ["Al", 2.28, 1, 5, 2.87, 2.95, 18.7, -0.59], ["Sc", "bulk", null, 12, 2.89, 2.89, 17.1, 1.26], ["Al", "bulk", null, 4, 2.89, 2.89, 17.1, -0.42]]}, "r²SCAN_other_forms": [{"repeat_in_coincidence_cells": 2, "boundary_energy_J_m2": 1.014, "excess_volume_A3_per_A2": 0.37}, {"repeat_in_coincidence_cells": 1, "boundary_energy_J_m2": 1.031, "excess_volume_A3_per_A2": 0.2}], "r²SCAN_structure": {"about": "The relaxed bicrystal, in Cartesian Å. One boundary lies at z = 12.14, and the other at about 0.", "cell": [[5.779, 0.0, 0.0], [2.89, 11.914, 0.0], [0.0, 0.0, 24.287]], "atoms": ["Sc 4.33 1.34 0.49", "Al 1.44 1.27 0.57", "Al 2.90 10.79 0.60", "Al 5.77 10.79 0.60", "Al 7.22 8.44 1.39", "Sc 4.33 8.46 1.47", "Al 5.82 6.01 1.76", "Al 2.85 6.01 1.76", "Sc 1.44 3.59 2.18", "Al 4.33 3.58 2.28", "Al 2.89 1.14 2.87", "Al 5.78 1.14 2.87", "Sc 7.22 10.59 3.24", "Al 4.33 10.61 3.31", "Al 2.88 8.14 3.86", "Al 5.78 8.14 3.86", "Al 1.44 5.67 4.26", "Sc 4.33 5.70 4.28", "Al 5.79 3.24 4.75", "Al 2.88 3.24 4.75", "Al 4.33 0.75 5.31", "Sc 1.44 0.77 5.32", "Al 2.89 10.23 5.80", "Al 5.78 10.23 5.80", "Sc 7.22 7.77 6.30", "Al 4.33 7.78 6.33", "Al 2.90 5.33 6.74", "Al 5.77 5.33 6.74", "Sc 4.33 2.88 7.25", "Al 1.44 2.86 7.27", "Al 5.78 0.43 7.79", "Al 2.89 0.43 7.79", "Al 7.22 9.86 8.30", "Sc 4.33 9.91 8.34", "Al 2.89 7.42 8.81", "Al 5.77 7.42 8.81", "Sc 1.44 4.98 9.16", "Al 4.33 5.02 9.22", "Al 2.88 2.53 9.77", "Al 5.79 2.53 9.77", "Sc 4.33 0.06 10.30", "Al 1.44 0.29 10.31", "Al 5.89 9.36 10.73", "Al 2.78 9.36 10.73", "Al 7.22 6.98 11.44", "Sc 4.33 7.09 11.47", "Al 5.81 4.57 11.52", "Al 2.86 4.57 11.52", "Sc 4.33 10.58 12.63", "Al 7.22 10.65 12.72", "Al 5.77 1.13 12.74", "Al 2.90 1.13 12.74", "Al 1.44 3.47 13.53", "Sc 4.33 3.46 13.61", "Al 2.85 5.90 13.90", "Al 5.82 5.90 13.90", "Sc 7.22 8.33 14.33", "Al 4.33 8.33 14.42", "Al 5.78 10.77 15.01", "Al 2.89 10.77 15.01", "Sc 1.44 1.32 15.38", "Al 4.33 1.31 15.45", "Al 5.78 3.77 16.00", "Al 2.88 3.77 16.00", "Al 7.22 6.24 16.40", "Sc 4.33 6.22 16.43", "Al 2.88 8.67 16.90", "Al 5.79 8.67 16.90", "Al 4.33 11.17 17.45", "Sc 7.22 11.14 17.46", "Al 5.78 1.68 17.95", "Al 2.89 1.68 17.95", "Sc 1.44 4.14 18.45", "Al 4.33 4.13 18.47", "Al 5.77 6.59 18.88", "Al 2.90 6.59 18.88", "Sc 4.33 9.04 19.40", "Al 7.22 9.06 19.42", "Al 2.89 11.49 19.94", "Al 5.78 11.49 19.94", "Al 1.44 2.05 20.45", "Sc 4.33 2.00 20.49", "Al 5.77 4.49 20.96", "Al 2.89 4.49 20.96", "Sc 7.22 6.93 21.30", "Al 4.33 6.90 21.36", "Al 5.79 9.39 21.91", "Al 2.88 9.39 21.91", "Sc 4.33 11.86 22.44", "Al 7.22 11.63 22.45", "Al 2.78 2.56 22.87", "Al 5.89 2.56 22.87", "Al 1.44 4.93 23.58", "Sc 4.33 4.82 23.62", "Al 2.86 7.35 23.67", "Al 5.81 7.35 23.67"]}, "run_times": ["search for the boundary's low forms, on the learned potential NEP89 (in LAMMPS) and the learned potential PET-MAD, 2 runs: 366 to 379 s each on 16 vCPUs (Intel Xeon).", "r²SCAN relaxation of the bulk, in our DFT code (4 atoms): 14 s on 16 vCPUs (AMD EPYC).", "r²SCAN relaxation of one form of the boundary, with single points of it and of the perfect crystal, in our DFT code, 3 runs (96 atoms): 194 to 295 s each on 16 vCPUs (AMD EPYC, Intel Xeon).", "r²SCAN relaxation of one form of the boundary, with single points of it and of the perfect crystal, in our DFT code, 2 runs (192 atoms): 183 to 263 s each on 32 vCPUs (AMD EPYC).", "r²SCAN single points of the bicrystal and the perfect crystal, in our DFT code, 2 runs (96 atoms): 585 to 776 s each on 16 vCPUs (AMD EPYC).", "search for the weakest cut, on the learned potential PET-MAD (96 atoms): 56 s on 16 vCPUs (AMD EPYC).", "r²SCAN relaxation and single point of the cleaved cell, in our DFT code (96 atoms): 306 s on 32 vCPUs (AMD EPYC).", "PBEsol relaxation of the bulk, in our DFT code (4 atoms): 10 s on 16 vCPUs (AMD EPYC).", "PBEsol single points of the bicrystal and the perfect crystal, in our DFT code (96 atoms): 336 s on 16 vCPUs (AMD EPYC).", "PBEsol single point of the cleaved cell, in our DFT code (96 atoms): 176 s on 32 vCPUs (AMD EPYC).", "RPBE relaxation of the bulk, in our DFT code (4 atoms): 14 s on 16 vCPUs (AMD EPYC).", "RPBE single points of the bicrystal and the perfect crystal, in our DFT code (96 atoms): 277 s on 16 vCPUs (AMD EPYC).", "RPBE single point of the cleaved cell, in our DFT code (96 atoms): 153 s on 32 vCPUs (AMD EPYC).", "r²SCAN single points of the bicrystal and the perfect crystal, in our DFT code (192 atoms): 424 s on 32 vCPUs (AMD EPYC)."]}